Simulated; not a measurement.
{"series": "Competing phases: rock-salt MgO with n times 1 Be for Mg, with its cations in a quasi-random order, stress-free", "what_changes": "the share", "about": "These values are gathered from the members' own records, and the series may have further members that aren't given here. A pair of members is compared in the methods that have both. The methods disagree on it if two put it in opposite orders, each by more than any stated margin, and it's otherwise too close to tell if one is within that margin. Signs are counted likewise. A percentage is null where the mean size is within the margin. Agreement between methods doesn't show that they're right.", "quantities": [{"quantity": "the wurtzite phase's energy over the rock-salt one's, in meV per formula unit", "methods_and_checks": [{"for": ["n = 0"], "about": "DFT in VASP at 0 K, in small ordered cells, from structures that the learned potential PET-MAD proposed. Each functional has its own relaxations, but for HSE06, which is on the r²SCAN+rVV10 structures. Of the checks against measurements that bear on such cells, r²SCAN+rVV10 passed 1 and missed none, as the members' records say."}, {"for": ["n = 1 in 16 formula units, Mg₁₅BeO₁₆", "n = 2 in 16 formula units, Mg₁₄Be₂O₁₆", "n = 3 in 16 formula units, Mg₁₃Be₃O₁₆", "n = 4 in 16 formula units, Mg₁₂Be₄O₁₆", "n = 5 in 16 formula units, Mg₁₁Be₅O₁₆", "n = 6 in 16 formula units, Mg₁₀Be₆O₁₆", "n = 8 in 16 formula units, Mg₈Be₈O₁₆"], "about": "DFT in VASP at 0 K, in small ordered cells, from structures that the learned potential PET-MAD proposed. Each functional has its own relaxations, but for HSE06, which is on the r²SCAN+rVV10 structures. Of the checks against measurements that bear on such cells, r²SCAN+rVV10 passed 1 and missed none, as the members' records say. A doped cell is one arrangement in one shape of cell, either of which can decide the sign of a change."}], "members": [{"member": "n = 0", "r²SCAN+rVV10": 155.3, "PBEsol": 132.8, "LDA": 162.3, "HSE06": 102.7}, {"member": "n = 1 in 16 formula units, Mg₁₅BeO₁₆", "r²SCAN+rVV10": 121.4, "PBEsol": 101.9, "LDA": 128.9, "HSE06": 74.0}, {"member": "n = 2 in 16 formula units, Mg₁₄Be₂O₁₆", "r²SCAN+rVV10": 85.7, "PBEsol": 67.6, "LDA": 91.1, "HSE06": 42.7}, {"member": "n = 3 in 16 formula units, Mg₁₃Be₃O₁₆", "r²SCAN+rVV10": 59.9, "PBEsol": 44.2, "LDA": 66.7, "HSE06": 18.7}, {"member": "n = 4 in 16 formula units, Mg₁₂Be₄O₁₆", "note": "As the cell repeats, its added Be atoms form endless rows of sites under 4 Å apart. The wurtzite cell ends in another form in PBEsol than in r²SCAN+rVV10 and the LDA, so their values are for different structures, in which some distances differ by about 1.0 Å or more, even at one volume. The functionals end in different forms of the wurtzite cell, whose framework's bonds number 74 in r²SCAN+rVV10, 65 in PBEsol and 74 in the LDA. HSE06's energy for the wurtzite cell isn't for the form that r²SCAN+rVV10 kept, but for another of that functional's relaxed forms, which HSE06 puts 2 meV per formula unit lower.", "r²SCAN+rVV10": 43.1, "PBEsol": 26.2, "LDA": 47.4, "HSE06": 4.0}, {"member": "n = 5 in 16 formula units, Mg₁₁Be₅O₁₆", "note": "As the cell repeats, its added Be atoms form endless sheets of sites under 4 Å apart.", "r²SCAN+rVV10": 18.4, "PBEsol": -0.7, "LDA": 20.6, "HSE06": -21.7}, {"member": "n = 6 in 16 formula units, Mg₁₀Be₆O₁₆", "note": "As the cell repeats, its added Be atoms form an endless network of sites under 4 Å apart. From some starts the learned potential relaxed the rock-salt cell into another structure, which it put about 77 meV per formula unit lower, so that cell is probably only metastable. The rock-salt cell is far from the ideal phase, since no element of its cations has a mean coordination of over 4.3.", "r²SCAN+rVV10": -56.9, "PBEsol": -57.2, "LDA": -58.1, "HSE06": -58.4}, {"member": "n = 8 in 16 formula units, Mg₈Be₈O₁₆", "note": "As the cell repeats, its added Be atoms form an endless network of sites under 4 Å apart. From some starts the learned potential relaxed the rock-salt cell into another structure, which it put about 102 meV per formula unit lower, so that cell is probably only metastable. The rock-salt cell is far from the ideal phase, since no element of its cations has a mean coordination of over 5.1. The wurtzite cell ends in another form in the LDA than in r²SCAN+rVV10 and PBEsol, so their values are for different structures, in which some distances differ by about 0.7 Å or more, even at one volume.", "r²SCAN+rVV10": -53.2, "PBEsol": -55.5, "LDA": -53.0, "HSE06": -61.9}], "agreement": {"margin": 1.5, "all methods": {"on_each_member's_sign": {"agree": 7, "disagree": 1}, "on_each_pair's_order": {"agree": 27, "disagree": 1}}, "PBEsol against r²SCAN+rVV10": {"on_each_member's_sign": {"agree": 7, "disagree": 0, "too_close_to_tell": 1}, "on_each_pair's_order": {"agree": 28, "disagree": 0}, "mean_difference": -14.3, "mean_absolute_difference_as_percent_of_the_mean_size": 19.3, "mean_absolute_difference_in_changes_between_members_as_percent_of_their_mean_size": 9.8}, "LDA against r²SCAN+rVV10": {"on_each_member's_sign": {"agree": 8, "disagree": 0}, "on_each_pair's_order": {"agree": 28, "disagree": 0}, "mean_difference": 4.02, "mean_absolute_difference_as_percent_of_the_mean_size": 5.8, "mean_absolute_difference_in_changes_between_members_as_percent_of_their_mean_size": 4.3}, "HSE06 against r²SCAN+rVV10": {"on_each_member's_sign": {"agree": 7, "disagree": 1}, "on_each_pair's_order": {"agree": 27, "disagree": 1}, "mean_difference": -34.2, "mean_absolute_difference_as_percent_of_the_mean_size": 46.1, "mean_absolute_difference_in_changes_between_members_as_percent_of_their_mean_size": 21.9}}}, {"quantity": "its energy over the compounds into which it could split, in meV per formula unit", "methods_and_checks": ["DFT in VASP at 0 K, in small ordered cells, from structures that the learned potential PET-MAD proposed. Each functional has its own relaxations, but for HSE06, which is on the r²SCAN+rVV10 structures. For such cells it has no check against measurements. A doped cell is one arrangement in one shape of cell, either of which can decide the sign of a change."], "members": [{"member": "n = 1 in 16 formula units, Mg₁₅BeO₁₆", "r²SCAN+rVV10": 106.1, "PBEsol": 100.9, "LDA": 104.1, "HSE06": 106.4}, {"member": "n = 2 in 16 formula units, Mg₁₄Be₂O₁₆", "r²SCAN+rVV10": 184.1, "PBEsol": 176.8, "LDA": 183.7, "HSE06": 183.0}, {"member": "n = 3 in 16 formula units, Mg₁₃Be₃O₁₆", "r²SCAN+rVV10": 257.4, "PBEsol": 248.1, "LDA": 258.5, "HSE06": 255.0}, {"member": "n = 4 in 16 formula units, Mg₁₂Be₄O₁₆", "note": "As the cell repeats, its added Be atoms form endless rows of sites under 4 Å apart.", "r²SCAN+rVV10": 294.7, "PBEsol": 286.5, "LDA": 300.7, "HSE06": 290.7}, {"member": "n = 5 in 16 formula units, Mg₁₁Be₅O₁₆", "note": "As the cell repeats, its added Be atoms form endless sheets of sites under 4 Å apart.", "r²SCAN+rVV10": 331.8, "PBEsol": 321.7, "LDA": 340.2, "HSE06": 325.1}, {"member": "n = 6 in 16 formula units, Mg₁₀Be₆O₁₆", "note": "As the cell repeats, its added Be atoms form an endless network of sites under 4 Å apart. From some starts the learned potential relaxed the rock-salt cell into another structure, which it put about 77 meV per formula unit lower, so that cell is probably only metastable. The rock-salt cell is far from the ideal phase, since no element of its cations has a mean coordination of over 4.3.", "r²SCAN+rVV10": 401.0, "PBEsol": 374.2, "LDA": 412.1, "HSE06": 360.3}, {"member": "n = 8 in 16 formula units, Mg₈Be₈O₁₆", "note": "As the cell repeats, its added Be atoms form an endless network of sites under 4 Å apart. From some starts the learned potential relaxed the rock-salt cell into another structure, which it put about 102 meV per formula unit lower, so that cell is probably only metastable. The rock-salt cell is far from the ideal phase, since no element of its cations has a mean coordination of over 5.1.", "r²SCAN+rVV10": 374.8, "PBEsol": 355.4, "LDA": 382.8, "HSE06": 351.5}], "agreement": {"margin": 1.5, "all methods": {"on_each_member's_sign": {"agree": 7, "disagree": 0}, "on_each_pair's_order": {"agree": 21, "disagree": 0}}, "PBEsol against r²SCAN+rVV10": {"on_each_member's_sign": {"agree": 7, "disagree": 0}, "on_each_pair's_order": {"agree": 21, "disagree": 0}, "mean_difference": -12.3, "mean_absolute_difference_as_percent_of_the_mean_size": 4.4, "mean_absolute_difference_in_changes_between_members_as_percent_of_their_mean_size": 6.8}, "LDA against r²SCAN+rVV10": {"on_each_member's_sign": {"agree": 7, "disagree": 0}, "on_each_pair's_order": {"agree": 21, "disagree": 0}, "mean_difference": 4.6, "mean_absolute_difference_as_percent_of_the_mean_size": 1.9, "mean_absolute_difference_in_changes_between_members_as_percent_of_their_mean_size": 4.8}, "HSE06 against r²SCAN+rVV10": {"on_each_member's_sign": {"agree": 7, "disagree": 0}, "on_each_pair's_order": {"agree": 21, "disagree": 0}, "mean_difference": -11.1, "mean_absolute_difference_as_percent_of_the_mean_size": 4.0, "mean_absolute_difference_in_changes_between_members_as_percent_of_their_mean_size": 12.8}}}]}